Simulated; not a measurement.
{"material": "perovskite BaTiO₃ with 2 K for Ba and 2 Ta for Ti in 8 formula units, with its cations in a quasi-random order, stress-free", "wanted": "its energy against competing phases", "series": ["perovskite ATiO₃ with 2 K for A and 2 Ta for Ti in 8 formula units, with its cations in a quasi-random order, stress-free: A changes", "perovskite BaTiO₃ with n times 1 K for Ba and 1 Ta for Ti, with its cations in a quasi-random order, stress-free: the share changes", "perovskite BaTiO₃ with 2 M for Ba and 2 Ta for Ti in 8 formula units, with its cations in a quasi-random order, stress-free: M changes", "perovskite BaTiO₃ with 2 K for Ba and 2 M for Ti in 8 formula units, with its cations in a quasi-random order, stress-free: M changes", "perovskite BaTiO₃ with 2 K for Ba in 8 formula units, made neutral, with its cations in a quasi-random order, stress-free: what makes it neutral changes"], "method": "Plane-wave PAW DFT in VASP 6.6.1 (a patched build, r10), at 0 K and without spin, in a neutral periodic cell, Ba₆K₂Ti₆Ta₂O₂₄. It has a cutoff of 600 eV, mostly the GW potentials, a correction for Pulay stress, and 8 k-points, moved a quarter of a step off Γ. Its cations' order is the one in that cell whose pair correlations are nearest to a random alloy's. The learned potential PET-MAD searched for distortions from 34 shaken starts, and PBEsol relaxed its lowest 3 minima and went on from the lowest. As the cell repeats, its added K and Ta atoms form endless rows of sites under 4 Å apart. Each functional relaxed the atoms and the lattice itself, and went on downhill wherever a vibration at Γ was unstable, alone or with a strain, whose stiffness was taken from the learned potential. So only distortions with this cell's period were tried. Each other phase has its own search and relaxations, in a cell and on a k-mesh of its own. HSE06's energies are for the r²SCAN+rVV10 structures, as PBEsol's on a fine k-mesh plus the hybrid's change from it on a coarse one.", "definitions": "A formula unit is that of the undoped host, BaTiO₃, with its share of any added or missing atoms. Energies have no zero-point or thermal part, and no surfaces. A cell's framework is the bonds of the cations on Ti's sites, up to 1.3 times each one's mean length. The cell counts as its phase while it keeps most of the ideal framework's bonds, gains few others, and keeps roughly its shape, so it may be tilted, distorted, or rebuilt around a dopant. Coordinations are Hoppe's effective ones. Other compounds of these elements, which weren't tried, may lie lower.", "known_errors": ["These energies have no check against measurements for such oxides.", "In four cases, finer k-meshes moved these energies by up to 1.5 meV per formula unit (6% of that difference), and HSE06's by up to 4 meV (1% of that one).", "A doped cell is one arrangement, and not an average over them. So the arrangement, and the cell's shape, can decide the sign of a change, and of a trend with the share.", "The learned potential slightly favours polar forms. Of the first 135 cells that were searched again from another seed, two ended lower, by 1 and 4 meV per formula unit. "], "a_formula_unit_could_split_into": {"perovskite BaTiO₃": 0.75, "perovskite KTaO₃": 0.25}, "its energy over the compounds into which it could split, in meV per formula unit": {"r²SCAN+rVV10": 46.4, "PBEsol": 38.9, "LDA": 49.9, "HSE06": 36.1, "methods_agree_on_the_sign": "yes"}, "each_phase_in_r²SCAN+rVV10": {"perovskite": {"space_group": "Cm", "a_b_c_A": [4.027, 3.998, 3.998], "volume_per_formula_unit_A3": 64.36, "mean_bond_A_and_coordination": {"K": [2.846, 12.0], "Ba": [2.824, 11.8], "Ti": [1.943, 5.0], "Ta": [1.992, 6.0]}, "framework's_bonds": {"ideal": 48, "lost": 0, "new": 0}, "largest_shift_from_an_ideal_site_A": 0.23, "HSE06_gap_eV": 3.66}, "perovskite BaTiO₃": {"space_group": "R3m", "a_b_c_A": [4.005, 4.005, 4.007], "volume_per_formula_unit_A3": 64.27, "mean_bond_A_and_coordination": {"Ba": [2.829, 11.9], "Ti": [1.952, 5.1]}, "framework's_bonds": {"ideal": 24, "lost": 0, "new": 0}, "largest_shift_from_an_ideal_site_A": 0.19, "HSE06_gap_eV": 3.87}, "perovskite KTaO₃": {"space_group": "Pm-3m", "a_b_c_A": [3.982, 3.982, 3.982], "volume_per_formula_unit_A3": 63.14, "mean_bond_A_and_coordination": {"K": [2.816, 12.0], "Ta": [1.991, 6.0]}, "framework's_bonds": {"ideal": 24, "lost": 0, "new": 0}, "largest_shift_from_an_ideal_site_A": 0.0, "HSE06_gap_eV": 3.58}}, "run_times": ["a search with the learned potential PET-MAD, 3 runs (20 to 40 atoms): 81 to 193 s each on 16 vCPUs (AMD EPYC, Intel Xeon).", "PBEsol relaxation in VASP, 4 runs (40 atoms): 402 to 697 s each on 32 vCPUs (AMD EPYC).", "PBEsol forces on displaced atoms in VASP, 4 runs (40 atoms): 1,726 to 2,147 s each on 32 vCPUs (AMD EPYC).", "r²SCAN+rVV10 relaxation in VASP (40 atoms): 1,963 s on 32 vCPUs (AMD EPYC).", "PBEsol permittivity and Born charges by perturbation theory in VASP, 2 runs (40 atoms): 1,778 to 2,469 s each on 32 vCPUs (AMD EPYC, Intel Xeon).", "r²SCAN+rVV10 forces on displaced atoms in VASP, 3 runs (40 atoms): 1,403 to 1,836 s each on 32 vCPUs (AMD EPYC, Intel Xeon).", "r²SCAN+rVV10 relaxation under constant forces in VASP, 2 runs (40 atoms): 1,625 to 1,695 s each on 32 vCPUs (AMD EPYC).", "r²SCAN+rVV10 levels on a fine mesh in VASP (40 atoms): 2,066 s on 32 vCPUs (AMD EPYC).", "PBEsol relaxation under constant forces in VASP, 2 runs (40 atoms): 447 to 528 s each on 32 vCPUs (AMD EPYC, Intel Xeon).", "PBEsol levels on a fine mesh in VASP, 2 runs (40 atoms): 889 to 922 s each on 32 vCPUs (AMD EPYC).", "LDA relaxation in VASP (40 atoms): 783 s on 32 vCPUs (AMD EPYC).", "LDA forces on displaced atoms in VASP, 2 runs (40 atoms): 1,031 to 1,109 s each on 32 vCPUs (AMD EPYC).", "LDA permittivity and Born charges by perturbation theory in VASP (40 atoms): 1,974 s on 32 vCPUs (AMD EPYC).", "LDA relaxation under constant forces in VASP, 2 runs (40 atoms): 558 to 1,137 s each on 32 vCPUs (AMD EPYC).", "LDA levels on a fine mesh in VASP (40 atoms): 995 s on 32 vCPUs (AMD EPYC).", "HSE06 single point in VASP, 3 runs (20 to 40 atoms): 410 to 2,223 s each on 32 vCPUs (AMD EPYC).", "dielectric-dependent hybrid single point in VASP (40 atoms): 1,529 s on 32 vCPUs (AMD EPYC).", "PBEsol relaxation in VASP, 6 runs (20 atoms): 166 to 516 s each on 16 vCPUs (AMD EPYC, Intel Xeon).", "PBEsol forces on displaced atoms in VASP, 3 runs (20 atoms): 520 to 845 s each on 16 vCPUs (AMD EPYC).", "r²SCAN+rVV10 relaxation in VASP, 2 runs (20 atoms): 527 to 628 s each on 16 vCPUs (AMD EPYC, Intel Xeon).", "PBEsol permittivity and Born charges by perturbation theory in VASP, 2 runs (20 atoms): 509 to 1,120 s each on 16 vCPUs (AMD EPYC, Intel Xeon).", "r²SCAN+rVV10 forces on displaced atoms in VASP, 4 runs (20 atoms): 503 to 859 s each on 16 vCPUs (AMD EPYC, Intel Xeon).", "LDA relaxation in VASP, 2 runs (20 atoms): 174 to 279 s each on 16 vCPUs (AMD EPYC, Intel Xeon).", "LDA forces on displaced atoms in VASP, 3 runs (20 atoms): 144 to 547 s each on 16 vCPUs (AMD EPYC).", "PBEsol levels on a fine mesh in VASP, 2 runs (20 atoms): 189 to 291 s each on 16 vCPUs (AMD EPYC)."]}